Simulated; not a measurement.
{"property": "segregation of a dopant, solute or vacancy to a planar fault", "host": "ZnTe", "host_structure": "zinc-blende", "fault": "intrinsic stacking fault on (1 1 1)", "guest": "Sb on a site of Te, at a charge of −1", "series": ["Guests on sites of Te at the intrinsic stacking fault on (1 1 1) in zinc-blende ZnTe"], "definition": "A segregation energy is that of the cell with the guest at a site, less that with it at the reference, 13.7 Å from the fault's middle. A negative one means that the fault binds the guest. The cell has a uniform background of opposite charge, and no free carriers. The record is for this charge alone, which needn't be the stable one. The fault is polar: in r²SCAN an electron's potential energy steps by −0.018 eV across it, as the height rises towards the cation face. So a negative guest lies 0.018 eV higher anywhere below the fault, until free carriers screen the step. Its energies are shifted to count from the crystal on the other side, with the repeated cell's own field taken out. Every method takes r²SCAN's step, so they agree more than they otherwise would.", "method": "r²SCAN, with plane waves and PAW, in a fixed periodic cell of 192 sites, in which the faults lie 28 Å apart and the guest 15.0 Å from its images. The learned potential PET-MAD, which knows no charge, relaxed 20 starts, with the guest or its neighbours pushed off each site. r²SCAN relaxed every atom, from each ideal site, shaken and without symmetry. The plane waves faded out smoothly about a cutoff of 360 eV, with Gaussian smearing of 0.01 eV, and energies are taken to zero width. The k-mesh was 2×2×1, shifted off Γ. The DFT code's search for lower electronic states ran on each final structure, and included magnetic ones. HSE06 and PBEsol repeated the main sites as single points on r²SCAN's structures, at 300 and 300 eV. The structures were scaled by 0.992 for PBEsol, which brings the pure host to that functional's own volume. There is no spin–orbit coupling, and no vibration or temperature. Neighbours are listed out to 3.23 Å, or to 1.22 times the nearest one's distance if that is more.", "known_errors": "No segregation energy has been checked against a measurement. Wider or longer cells moved ten guests' energies by 0.003 eV (3%) on average, and at most by 0.019. A search with about three times the starts, and harder shakes, changed one of 32 cases drawn at random by over 0.01 eV: an interstitial H, by 0.08. None of those guests had a lone pair.", "segregation_energy_on_the_site_nearest_the_fault's_middle_eV": {"r2SCAN": 0.026, "HSE06": 0.023, "PBEsol": 0.026}, "agreement": "The methods agree on the sign. They span 0.003, or 12% of their mean size.", "lowest_site_near_the_fault": {"height_ang": 3.1, "segregation_energy_eV": {"r2SCAN": 0.011, "HSE06": 0.01, "PBEsol": 0.011}}, "sites": [{"height_ang": -0.45, "segregation_energy_eV": {"r2SCAN": 0.026, "HSE06": 0.023, "PBEsol": 0.026}, "r2SCAN": {"without_the_guest": {"stacking": "hexagonal", "neighbours_ang": "3 Zn at 2.651, 1 Zn at 2.656", "bader_charge_e": -0.61}, "neighbours_ang": "4 Zn at 2.555", "move_off_the_site_ang": 0.0, "bader_charge_e": -0.48, "gap_on_a_mesh_that_misses_the_band_edges_eV": 2.18}}, {"height_ang": 3.1, "segregation_energy_eV": {"r2SCAN": 0.011, "HSE06": 0.01, "PBEsol": 0.011}, "r2SCAN": {"without_the_guest": {"stacking": "hexagonal", "neighbours_ang": "3 Zn at 2.649, 1 Zn at 2.655", "bader_charge_e": -0.61}, "neighbours_ang": "3 Zn at 2.552, 1 Zn at 2.558", "move_off_the_site_ang": 0.0, "bader_charge_e": -0.48, "gap_on_a_mesh_that_misses_the_band_edges_eV": 2.2}}, {"height_ang": -3.99, "segregation_energy_eV": {"r2SCAN": 0.023}, "r2SCAN": {"without_the_guest": {"stacking": "cubic", "neighbours_ang": "4 Zn at 2.648", "bader_charge_e": -0.61}, "neighbours_ang": "4 Zn at 2.551", "move_off_the_site_ang": 0.0, "bader_charge_e": -0.48, "gap_on_a_mesh_that_misses_the_band_edges_eV": 2.2}}, {"height_ang": -11.05, "segregation_energy_eV": {"r2SCAN": 0.018}, "r2SCAN": {"without_the_guest": {"stacking": "cubic", "neighbours_ang": "4 Zn at 2.648", "bader_charge_e": -0.61}, "neighbours_ang": "4 Zn at 2.551", "move_off_the_site_ang": 0.0, "bader_charge_e": -0.48, "gap_on_a_mesh_that_misses_the_band_edges_eV": 2.24}}, {"height_ang": 13.69, "role": "the reference", "stands_at_eV": 0.0, "r2SCAN": {"without_the_guest": {"stacking": "cubic", "neighbours_ang": "4 Zn at 2.648", "bader_charge_e": -0.61}, "neighbours_ang": "4 Zn at 2.551", "move_off_the_site_ang": 0.0, "bader_charge_e": -0.48, "gap_on_a_mesh_that_misses_the_band_edges_eV": 2.24}}], "clean_fault_r2SCAN": {"energy_mJ_per_m2": 22.3, "expansion_along_the_normal_ang": 0.034, "volume_for_each_site_ang3": 28.61}, "perfect_crystal_r2SCAN": {"space_group": "F-43m (216)", "unstrained_cell_to_which_the_indices_refer": {"a_ang": 6.114, "b_ang": 6.114, "c_ang": 6.114, "alpha": 90.0, "beta": 90.0, "gamma": 90.0}, "bulk_modulus_at_fixed_shape_and_sites_GPa": 50, "unstrained_gap_eV": 1.8}, "structures_r2SCAN": {"about": "The atoms are those nearest the guest, in Å from it, with z along the fault's normal.", "cell_ang": [[12.97, -7.488, 0.0], [0.0, 14.977, 0.0], [0.0, 0.0, 28.275]], "at_a_height_of_-0.45_ang": ["Sb 0.000 0.000 0.000", "Zn 2.082 1.204 0.860", "Zn 0.000 -2.405 0.859", "Zn -2.083 1.202 0.860", "Zn -0.001 0.001 -2.558", "Te 4.329 0.014 0.008", "Te 2.177 3.743 0.007", "Te -2.154 -3.756 0.008", "Te 2.153 -3.756 0.008", "Te -4.330 0.014 0.008", "Te -2.177 3.743 0.008", "Te 2.156 1.245 -3.558", "Te 0.000 -2.489 -3.558", "Te -2.157 1.245 -3.558", "Te 0.000 -2.504 3.549", "Te 2.170 1.253 3.550", "Te -2.169 1.253 3.550", "Zn 0.000 0.001 4.409"], "at_the_reference": ["Sb 0.000 0.000 0.000", "Zn -2.084 -1.203 0.846", "Zn -0.001 -0.001 -2.551", "Zn 0.001 2.407 0.843", "Zn 2.086 -1.203 0.842", "Te 0.000 2.511 3.526", "Te 2.175 -1.256 3.525", "Te -4.328 -0.011 0.004", "Te -2.173 -3.744 0.005", "Te 2.174 -3.744 0.005", "Te -2.155 3.754 0.005", "Te -2.175 -1.256 3.527", "Te 2.156 3.754 0.005", "Te 2.156 1.245 -3.543", "Te 4.331 -0.010 0.005", "Te 0.000 -2.491 -3.544", "Te -2.156 1.245 -3.545"]}, "run_times": ["r²SCAN relaxation of the perfect crystal, in the DFT code (2 atoms): 9 s on 8 vCPUs (AMD EPYC).", "r²SCAN relaxation of a fault, with single points of it and of the perfect crystal, in the DFT code, 2 runs (16 to 28 atoms): 59 to 115 s each on 16 vCPUs (AMD EPYC).", "a search of a guest's sites and forms on the learned potential PET-MAD (192 atoms): 58 s on 16 vCPUs (Intel Xeon).", "r²SCAN runs of the wide cell without a guest, in the DFT code, 2 runs (192 atoms): 33 to 347 s each on 16 vCPUs (AMD EPYC, Intel Xeon).", "r²SCAN relaxation and single point of a guest at one site, in the DFT code, 5 runs (192 atoms): 373 to 1,515 s each on 16 vCPUs (AMD EPYC, Intel Xeon).", "HSE06 single points on r²SCAN's structures, in the DFT code (192 atoms): 79 s on one H100.", "PBEsol search for the perfect crystal's volume, in the DFT code (2 atoms): 5 s on 8 vCPUs (AMD EPYC).", "PBEsol single points on r²SCAN's structures, in the DFT code, 3 runs (192 atoms): 190 to 230 s each on 16 vCPUs (AMD EPYC, Intel Xeon)."]}